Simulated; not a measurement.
{"formula": "KCmSiS4", "space_group": "P2_1", "property": "orbital make-up of the electronic states", "method": {"name": "r²SCAN+rVV10, with Löwdin's projections of the states", "program": "our DFT code", "known_error": "In our tests on 61 crystals, our DFT code and VASP agreed within 0.05 eV on a centre and 1 point on a share nine times in ten, but another choice of orbitals often changes a share by 10 to 60% of itself, and typically moves a centre by 0.1 eV, or by 0.3 for an early metal's d and 0.7 for a metal's p."}, "notes": ["Our DFT code projects the states on free atoms' orbitals, made orthogonal by Löwdin's method, and our own script averages over energy, so counts and shares are approximate.", "A shell's centre is the mean energy of the middle 80% of its filled states, over all its element's atoms, and its marks are the means around their 10% and 90% points. Its count includes its share of the bonds, so a formally empty shell has one too.", "Energies are from the valence-band top, and states are counted down to −12 eV, or −17 for K 3p, Cm 6d, Si 3p and S 3p. A shell may have gaps between its marks, so its centre is a mean and needn't be a level. Weight in a distant band can pull a mark far out, and the centre too.", "In reality the 5f states of Cm are much changed by spin–orbit coupling and by correlation, which are left out, so their figures are only a rough guide.", "The shares of the highest filled and the lowest empty state are means over any states that are degenerate with them. Those within 0.3 eV can differ, since a flatter band nearby can outweigh that state.", "The rest of the states lies in shells that aren't named, such as most elements' outer s, or in no orbital, as between the atoms. Most metals' empty p shells aren't projected on, so their neighbours' counts and shares take in part of that weight.", "The d shell of Cm is wide enough to take in part of the neighbours' states, so its weight in the filled states can be too high.", "The remaining notes are on the crystal's structure and ground state.", "Nearly all the compounds of Cm from which the hull is built are copies of like elements' compounds, so a missing competing phase is likelier than usual.", "The gap in r²SCAN+rVV10 is typically 20 to 30% too narrow, by our tests.", "With spin–orbit coupling a gap in r²SCAN+rVV10 is usually too narrow, so it needn't be nearer the real one than the gap without.", "r²SCAN+rVV10 can choose the wrong magnetic order, or give one to a crystal that really has none."], "values": {"filled_shells": {"K 3p": {"electrons_per_atom": 6.0, "centre_eV": -12.76, "lower_mark_eV": -12.9, "upper_mark_eV": -12.5}, "Cm 6d": {"electrons_per_atom": 1.8, "centre_eV": null, "lower_mark_eV": null, "upper_mark_eV": -0.8}, "Cm 5f": {"electrons_per_atom": 7.1, "centre_eV": -2.13, "lower_mark_eV": -2.4, "upper_mark_eV": -1.4}, "Si 3p": {"electrons_per_atom": 2.2, "centre_eV": null, "lower_mark_eV": null, "upper_mark_eV": -2.9}, "S 3p": {"electrons_per_atom": 4.7, "centre_eV": -1.9, "lower_mark_eV": -4.4, "upper_mark_eV": -0.4}}, "shares_within_0.3_eV_of_the_valence_band_top_percent": {"S 3p": 87, "Cm 5f": 7, "Cm 6d": 3, "the rest": 2}, "shares_within_0.3_eV_of_the_conduction_band_bottom_percent": {"Cm 5f": 90, "Cm 6d": 4, "S 3p": 2, "Si 3p": 1, "the rest": 3}, "shares_of_the_highest_filled_state_percent": {"S 3p": 89, "Cm 5f": 7, "Cm 6d": 2, "the rest": 2}, "shares_of_the_lowest_empty_state_percent": {"Cm 5f": 78, "Cm 6d": 12, "S 3p": 3, "Si 3p": 2, "the rest": 6}}, "structure": {"cell": {"a": 6.439, "b": 6.601, "c": 8.519, "beta": 107.8}, "sites": [["K", "2a", 0.2279, 0, 0.4341], ["Cm", "2a", 0.2705, 0.0173, 0.9488], ["Si", "2a", 0.2835, 0.4849, 0.1826], ["S", "2a", 0.0899, 0.4411, 0.9334], ["S", "2a", 0.0883, 0.4848, 0.3393], ["S", "2a", 0.4802, 0.7498, 0.2134], ["S", "2a", 0.4799, 0.7496, 0.7706]], "relaxed_in": "r²SCAN+rVV10", "starting_structure": "a guess, made by putting other elements into another crystal's structure, with its cell estimated from like compounds, by learned potentials and a fit to DFT's volumes"}, "ground_state": {"method": "r²SCAN+rVV10", "program": "our DFT code", "energy_above_hull_meV_per_atom": 0, "magnetic_order": "antiferromagnetic"}, "notes_on_the_results": {"notes": ["Part of Cm 6d lies far down, among the s bands, which pull its lower mark down to −12.2 eV, and can pull its centre too, which comes out at −3.70 eV, so neither is given as a value.", "Part of Si 3p lies far down, among the s bands, which pull its lower mark down to −12.0 eV, and can pull its centre too, which comes out at −6.49 eV, so neither is given as a value.", "The highest energy at which K 3p holds most of the states is −12.61 eV, and the next band begins 0.40 eV above that."]}, "run_times": {"this_property": ["Our DFT code, r²SCAN+rVV10 single point with density of states (14 atoms, 48 k-points, 567-point k-mesh for the density of states, spin-polarised): 3.5 min on 16 vCPUs (Intel Xeon)."]}}